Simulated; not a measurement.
{"formula": "Fr3Ge2Cl7", "space_group": "I4/mmm", "property": "effective masses", "method": {"name": "r²SCAN+rVV10 without spin–orbit coupling or phonons, as the bare bands' conductivity masses, averaged over each edge's carriers at 300 K", "program": "The DFT code and BoltzTraP2 26.3.1", "known_error": "In our tests against HSE06 with spin–orbit coupling, r²SCAN's mean masses were 8% off for the electrons of 12 semiconductors and 13% off for the holes of nine, which were mostly too light."}, "notes": ["A carrier's mass is the harmonic mean over directions.", "The distance to the next band is the least at one k-point, among the states within 0.1 eV of the edge.", "Spin–orbit coupling on its heavy atoms can change the masses markedly.", "Values are capped at 50 mₑ. A heavier mass is only rough, and the interpolation's noise can make it far too light.", "Coordinates of k are in the reciprocal axes of the conventional cell.", "The remaining notes are on the crystal's structure and ground state.", "Nearly all the compounds of Fr from which the hull is built are copies of like elements' compounds, so a missing competing phase is likelier than usual.", "The gap of a halide in r²SCAN+rVV10 is typically 25 to 35% too narrow, by our tests."], "values": {"electron_mass_mₑ": 0.32, "electron_masses_by_direction_mₑ": {"in the ab plane": 0.21, "along c": 13}, "electron_density_of_states_mass_mₑ": 0.96, "effective_density_of_conduction_states_at_300_K_per_cm3": 2.4e+19, "conduction_bottom_at": "zone-boundary point k = (0.5, 0.5, 0)", "distance_to_the_next_conduction_band_eV": 0.0, "hole_mass_mₑ": 0.2, "hole_masses_by_direction_mₑ": {"in the ab plane": 0.14, "along c": "over 50"}, "hole_density_of_states_mass_mₑ": 0.54, "effective_density_of_valence_states_at_300_K_per_cm3": 1e+19, "valence_top_at": "zone-boundary point k = (0.5, 0.5, 0)", "distance_to_the_next_valence_band_eV": 0.54}, "structure": {"cell": {"a": 5.257, "c": 27.861}, "sites": [["Fr", "2a", 0, 0, 0], ["Fr", "4e", 0, 0, 0.183], ["Ge", "4e", 0, 0, 0.4036], ["Cl", "2b", 0, 0, 0.5], ["Cl", "4e", 0, 0, 0.3098], ["Cl", "8g", 0, 0.5, 0.095]], "relaxed_in": "r²SCAN+rVV10", "starting_structure": "a guess, made by putting other elements into another crystal's structure, with its cell estimated from like compounds, by learned potentials and a fit to DFT's volumes"}, "ground_state": {"method": "r²SCAN+rVV10", "program": "dft", "energy_above_hull_meV_per_atom": 24, "magnetic_order": "none"}, "notes_on_the_results": {"notes": ["Holes, whose edge lies at the zone-boundary point k = (0.5, 0.5, 0): 0.14 mₑ in the ab plane and 23000 along c, with a harmonic mean of 0.20. Their density-of-states mass, with all bands and valleys, is 0.54 mₑ. At the edge's own wavevector, the next band lies 0.56 eV lower. Among the states within 0.1 eV of the edge, that vertical distance falls to about 0.54 eV."]}, "run_times": {"this_property": ["r²SCAN+rVV10 single point with band energies, 2 runs (12 atoms, 25 k-points): 27 s (bands at 1 k-point) and 38 s (bands at 21 k-points) on 4 vCPUs (Intel Xeon).", "r²SCAN+rVV10 single point with band energies, 5 runs (12 atoms, 25 k-points): from 20 s to 62 s (both of those: bands at 320 k-points) on 16 vCPUs, summing to 3.1 min.", "BoltzTraP2, band interpolation and Boltzmann transport (12 atoms, 5 bands, 461 irreducible k-points): 5 s on 4 vCPUs (AMD EPYC).", "Together these used 54 vCPU-minutes."]}}